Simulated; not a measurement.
{"subject": "Diffusion of Zn along the Σ3 (111)[1-10] symmetric tilt boundary of Cu (fcc)", "series": ["Solutes and the host's own atoms diffusing along the Σ3 (111)[1-10] symmetric tilt boundary of Cu (fcc), in which the moving element changes", "Diffusion of Zn along grain boundaries of Cu (fcc), in which the boundary changes", "Diffusion of Zn along the Σ3 (111)[1-10] symmetric tilt boundary of metals, in which the host changes"], "method": "Plane-wave PAW r²SCAN, at a cutoff of 450 eV, with no spin–orbit coupling, zero-point energy, tunnelling or entropy. The periodic cell has 144 sites and one defect, 8.8 Å from its images. Its size is fixed, as are the atoms at its second boundary, 12.4 Å away. The perfect crystal's cell has 108 sites, and meshes that are about as dense. A learned potential proposed the defect's forms and the hops between them, some of several atoms at once, within about 4.5 Å of the boundary. An optimiser of ours then relaxed on r²SCAN's forces the forms that might be lowest, and the forms and saddles of the lowest routes, aiming at 0.03 eV/Å, on 6 k-points and with a Gaussian smearing of 0.25 eV. Those runs had no spin. Hops in which atoms pass from site to site in a ring round the cell were left out. Each relaxed hop was traced from end to end, in steps that move no atom by more than about 1 Å, so a short one may have no points but its ends and its top. No frequencies were calculated. Each energy is a single point on 35 k-points, with a search for lower electronic states, extrapolated from a smearing of 0.15 eV. There the program solves a few k-points and interpolates to the rest, and the search's trials take a coarser mesh. The other methods are such single points on r²SCAN's deciding structures, on 35 k-points, scaled to their own volume of Cu: PBEsol (360 eV, lengths × 0.9964) and RPBE (360 eV, lengths × 1.0269). Lengths, charges and moments are r²SCAN's. A route is a chain of hops that carries Zn on without end, at least partly along the named direction, and its migration barrier is its highest point over that defect's lowest form. A guest and its vacancy or extra atom travel together, within about half the cell's width, so routes on which they part are left out. Each activation energy counts from the lowest state in its own cell, so where the boundary binds the mover it can have a higher one than the crystal and still carry more. An activation energy adds the cost of forming that defect from the lowest state of Zn in the same cell, with the host's atoms taken from or given to the perfect crystal.", "known_errors": "In random cases without a gap, a second search, twice as hard and on another potential, changed the easiest direction's value by 0.03 eV on average (2% of the mean value), and by over 0.1 eV in 4 of 32, and the other direction's by 0.02 eV on average (1% of the mean value), and by over 0.1 eV in 3 of 32. In tests, mostly of metals' grain boundaries, a new search in a cell of about twice the area changed the easiest direction's value by 0.15 eV on average (8% of the mean value), and by over 0.1 eV in 7 of 12, and the other direction's by 0.13 eV on average (6% of the mean value), and by over 0.1 eV in 3 of 11. One ordered boundary or interface at 0 K isn't a real one, which is more disordered and has many routes.", "lab_check": "This sort missed its lab check, of activation energies in metals. Differences between guests in one metal were off by 0.41 eV, or 148% of their measured size. Differences between metals' self-diffusion were off by 0.50 eV, or 54% of their measured size. Most guests' measurements are of the triple product, which includes segregation, and were compared with the route's top over the guest in the perfect crystal. The median of three of our higher-energy boundaries stood for a polycrystal. Each was taken in its easiest direction, though a real polycrystal needs the harder ones too.", "clean_boundary": {"method": "r²SCAN", "crystal": "fcc", "sigma": 3, "disorientation_deg": 60.0, "energy_J_m2": 0.024, "excess_volume_A": -0.0, "work_of_separation_J_m2": 3.15, "roomiest_hole_radius_A": 1.79, "roomiest_hole_radius_in_the_bulk_A": 1.79, "repeat_in_coincidence_cells": 1, "found_by": "A search of 3,379 trials on interatomic potentials, ranked by the learned PET-MAD, varied the grains' slide, the boundary's number of atoms and its repeat, at the crystal's composition. r²SCAN relaxed the lowest candidates, and this is the lowest of those that ended soundly, or the simplest that ties with it."}, "in_the_perfect_crystal": [{"defect": "Zn on a site", "searched": {"PET-MAD": {"starts": 5, "forms": 1}, "r²SCAN": {"forms": 1}}, "forms": [{"form": "A", "Zn": {"neighbours_A": {"Cu": [2.54, 2.54, 2.54, 2.54, 2.54, 2.54, 2.54, 2.54, 2.54, 2.55, 2.55, 2.55]}, "next_atom_beyond_those_A": 3.58, "Voronoi_volume_A3": 11.6, "from_the_nearest_Cu_site_A": 0.0, "Bader_charge_e": 0.24}, "over_the_lowest_form_eV": {"r²SCAN": 0.0}}], "lowest_form_over_the_lowest_state_of_Zn_here_eV": {"r²SCAN": 0.0, "PBEsol": 0.0, "RPBE": 0.0}}, {"defect": "Zn in place of Cu, with one Cu vacancy", "searched": {"PET-MAD": {"starts": 20, "forms": 8, "paths": 21}, "r²SCAN": {"forms": 8, "paths": 2, "further_tops_looked_at": 9}}, "forms": [{"form": "A", "Zn": {"neighbours_A": {"Cu": [2.5, 2.51, 2.51, 2.51, 2.53, 2.53, 2.56, 2.56, 2.57, 2.57, 2.6]}, "next_atom_beyond_those_A": 3.5, "Voronoi_volume_A3": 12.6, "from_the_nearest_Cu_site_A": 0.07, "Bader_charge_e": 0.24}, "emptiest_Cu_site_before_it_was_emptied": {"neighbours_A": {"Cu": [2.53, 2.53, 2.53, 2.53, 2.53, 2.53, 2.53, 2.53, 2.53, 2.53, 2.53, 2.53]}, "next_atom_beyond_those_A": 3.58, "Voronoi_volume_A3": 11.4}, "nearest_atom_to_that_site_now_A": 2.46, "Zn_to_that_A": 2.46, "over_the_lowest_form_eV": {"r²SCAN": 0.0}}, {"form": "B", "Zn": {"neighbours_A": {"Cu": [2.54, 2.54, 2.54, 2.54, 2.54, 2.54, 2.55, 2.55, 2.55, 2.55, 2.55, 2.55]}, "next_atom_beyond_those_A": 3.58, "Voronoi_volume_A3": 11.7, "from_the_nearest_Cu_site_A": 0.0, "Bader_charge_e": 0.25}, "emptiest_Cu_site_before_it_was_emptied": {"neighbours_A": {"Cu": [2.53, 2.53, 2.53, 2.53, 2.53, 2.53, 2.53, 2.53, 2.53, 2.53, 2.53, 2.53]}, "next_atom_beyond_those_A": 3.58, "Voronoi_volume_A3": 11.4}, "nearest_atom_to_that_site_now_A": 2.49, "Zn_to_that_A": 7.58, "over_the_lowest_form_eV": {"r²SCAN": 0.06}}, {"form": "C", "Zn": {"neighbours_A": {"Cu": [2.53, 2.54, 2.54, 2.54, 2.54, 2.54, 2.55, 2.55, 2.55, 2.55, 2.55, 2.55]}, "next_atom_beyond_those_A": 3.57, "Voronoi_volume_A3": 11.7, "from_the_nearest_Cu_site_A": 0.01, "Bader_charge_e": 0.24}, "emptiest_Cu_site_before_it_was_emptied": {"neighbours_A": {"Cu": [2.53, 2.53, 2.53, 2.53, 2.53, 2.53, 2.53, 2.53, 2.53, 2.53, 2.53, 2.53]}, "next_atom_beyond_those_A": 3.58, "Voronoi_volume_A3": 11.4}, "nearest_atom_to_that_site_now_A": 2.49, "Zn_to_that_A": 4.37, "over_the_lowest_form_eV": {"r²SCAN": 0.07}}], "lowest_form_over_the_lowest_state_of_Zn_here_eV": {"r²SCAN": 1.09, "PBEsol": 1.18, "RPBE": 0.94}, "main_hops": [{"hop": 1, "between_forms": ["A", "A"], "atoms_that_move_A": [["Zn", 2.39]], "Zn_at_the_top": {"neighbours_A": {"Cu": [2.34, 2.35, 2.35, 2.35, 2.73, 2.73, 2.74, 2.74]}, "next_atom_beyond_those_A": 3.32, "Voronoi_volume_A3": 14.5, "Bader_charge_e": 0.32}, "top_over_its_two_ends_eV": {"r²SCAN": [0.59, 0.59]}, "top_over_the_lowest_form_eV": {"r²SCAN": 0.59}}, {"hop": 2, "between_forms": ["A", "C"], "atoms_that_move_A": [["Cu", 2.46]], "Cu_at_the_top": {"neighbours_A": {"Cu": [2.33, 2.34, 2.34, 2.34, 2.72, 2.72, 2.72, 2.72]}, "next_atom_beyond_those_A": 3.27, "Voronoi_volume_A3": 14.4, "Bader_charge_e": 0.08}, "top_over_its_two_ends_eV": {"r²SCAN": [0.81, 0.74]}, "top_over_the_lowest_form_eV": {"r²SCAN": 0.81}}], "lowest_route_in_any_direction": {"hops_in_a_repeat": 7, "repeat_A": 2.53, "highest_hop": 2, "migration_barrier_eV": {"r²SCAN": 0.81, "PBEsol": 0.82, "RPBE": 0.7}}}, {"defect": "Zn as an interstitial, or on a site beside an interstitial Cu atom", "not_calculated": "The learned potential put this defect's forms, and any routes that it found, over 1 eV above another's."}], "at_the_boundary": [{"defect": "Zn on a site", "searched": {"PET-MAD": {"starts": 15, "forms": 3}, "r²SCAN": {"forms": 3}}, "forms": [{"form": "A", "Zn": {"height_A": 0.0, "neighbours_A": {"Cu": [2.54, 2.54, 2.54, 2.54, 2.54, 2.54, 2.54, 2.54, 2.55, 2.55, 2.55, 2.55]}, "next_atom_beyond_those_A": 3.58, "Voronoi_volume_A3": 11.6, "from_the_nearest_Cu_site_A": 0.02, "Bader_charge_e": 0.24}, "over_the_lowest_form_eV": {"r²SCAN": 0.0}}, {"form": "B", "Zn": {"height_A": 2.06, "neighbours_A": {"Cu": [2.54, 2.54, 2.54, 2.54, 2.54, 2.54, 2.54, 2.54, 2.55, 2.55, 2.55, 2.55]}, "next_atom_beyond_those_A": 3.57, "Voronoi_volume_A3": 11.6, "from_the_nearest_Cu_site_A": 0.01, "Bader_charge_e": 0.24}, "over_the_lowest_form_eV": {"r²SCAN": 0.01}}], "lowest_form_over_the_lowest_state_of_Zn_here_eV": {"r²SCAN": 0.0, "PBEsol": 0.0, "RPBE": 0.0}}, {"defect": "Zn in place of Cu, with one Cu vacancy", "searched": {"PET-MAD": {"starts": 59, "forms": 31, "paths": 112}, "r²SCAN": {"forms": 25, "paths": 3, "further_tops_looked_at": 28}}, "forms": [{"form": "A", "Zn": {"height_A": 0.0, "neighbours_A": {"Cu": [2.5, 2.51, 2.51, 2.51, 2.53, 2.53, 2.56, 2.56, 2.57, 2.57, 2.6]}, "next_atom_beyond_those_A": 3.51, "Voronoi_volume_A3": 12.6, "from_the_nearest_Cu_site_A": 0.05, "Bader_charge_e": 0.24}, "emptiest_Cu_site_before_it_was_emptied": {"height_A": 0.0, "neighbours_A": {"Cu": [2.53, 2.53, 2.53, 2.53, 2.53, 2.53, 2.53, 2.53, 2.53, 2.53, 2.53, 2.53]}, "next_atom_beyond_those_A": 3.58, "Voronoi_volume_A3": 11.4}, "nearest_atom_to_that_site_now_A": 2.48, "Zn_to_that_A": 2.48, "over_the_lowest_form_eV": {"r²SCAN": 0.0}}, {"form": "B", "Zn": {"height_A": 0.0, "neighbours_A": {"Cu": [2.54, 2.54, 2.54, 2.54, 2.54, 2.54, 2.54, 2.54, 2.55, 2.57, 2.57, 2.57]}, "next_atom_beyond_those_A": 3.57, "Voronoi_volume_A3": 11.7, "from_the_nearest_Cu_site_A": 0.02, "Bader_charge_e": 0.25}, "emptiest_Cu_site_before_it_was_emptied": {"height_A": 0.0, "neighbours_A": {"Cu": [2.53, 2.53, 2.53, 2.53, 2.53, 2.53, 2.53, 2.53, 2.53, 2.53, 2.53, 2.53]}, "next_atom_beyond_those_A": 3.58, "Voronoi_volume_A3": 11.4}, "nearest_atom_to_that_site_now_A": 2.47, "Zn_to_that_A": 5.04, "over_the_lowest_form_eV": {"r²SCAN": 0.05}}, {"form": "C", "Zn": {"height_A": 0.0, "neighbours_A": {"Cu": [2.54, 2.54, 2.54, 2.54, 2.54, 2.54, 2.55, 2.55, 2.55, 2.55, 2.55, 2.56]}, "next_atom_beyond_those_A": 3.57, "Voronoi_volume_A3": 11.7, "from_the_nearest_Cu_site_A": 0.02, "Bader_charge_e": 0.25}, "emptiest_Cu_site_before_it_was_emptied": {"height_A": 0.0, "neighbours_A": {"Cu": [2.53, 2.53, 2.53, 2.53, 2.53, 2.53, 2.53, 2.53, 2.53, 2.53, 2.53, 2.53]}, "next_atom_beyond_those_A": 3.58, "Voronoi_volume_A3": 11.4}, "nearest_atom_to_that_site_now_A": 2.48, "Zn_to_that_A": 4.37, "over_the_lowest_form_eV": {"r²SCAN": 0.07}}], "lowest_form_over_the_lowest_state_of_Zn_here_eV": {"r²SCAN": 1.1, "PBEsol": 1.19, "RPBE": 0.94}, "main_hops": [{"hop": 1, "between_forms": ["A", "A"], "atoms_that_move_A": [["Zn", 2.43]], "Zn_at_the_top": {"height_A": 0.0, "neighbours_A": {"Cu": [2.29, 2.36, 2.36, 2.38, 2.69, 2.69, 2.69, 2.69]}, "next_atom_beyond_those_A": 3.25, "Voronoi_volume_A3": 14.4, "Bader_charge_e": 0.31}, "top_over_its_two_ends_eV": {"r²SCAN": [0.59, 0.59]}, "top_over_the_lowest_form_eV": {"r²SCAN": 0.59}}, {"hop": 2, "between_forms": ["A", "B"], "atoms_that_move_A": [["Cu", 2.46]], "Cu_at_the_top": {"height_A": 0.0, "neighbours_A": {"Cu": [2.27, 2.35, 2.36, 2.38, 2.66, 2.66, 2.67, 2.67]}, "next_atom_beyond_those_A": 3.23, "Voronoi_volume_A3": 14.2, "Bader_charge_e": 0.07}, "top_over_its_two_ends_eV": {"r²SCAN": [0.77, 0.72]}, "top_over_the_lowest_form_eV": {"r²SCAN": 0.77}}, {"hop": 3, "between_forms": ["A", "C"], "atoms_that_move_A": [["Cu", 2.47]], "Cu_at_the_top": {"height_A": 0.0, "neighbours_A": {"Cu": [2.27, 2.35, 2.36, 2.38, 2.67, 2.67, 2.67, 2.67]}, "next_atom_beyond_those_A": 3.18, "Voronoi_volume_A3": 14.2, "Bader_charge_e": 0.07}, "top_over_its_two_ends_eV": {"r²SCAN": [0.78, 0.71]}, "top_over_the_lowest_form_eV": {"r²SCAN": 0.78}}], "lowest_route_along_[1-10]": {"hops_in_a_repeat": 10, "repeat_A": {"[1-10]": 1.26, "[11-2]": 2.19}, "highest_hop": 3, "migration_barrier_eV": {"r²SCAN": 0.78, "PBEsol": 0.79, "RPBE": 0.66}}, "lowest_route_along_[11-2]": {"hops_in_a_repeat": 10, "repeat_A": {"[1-10]": 1.26, "[11-2]": 2.19}, "highest_hop": 3, "migration_barrier_eV": {"r²SCAN": 0.78, "PBEsol": 0.79, "RPBE": 0.66}}}, {"defect": "Zn as an interstitial, or on a site beside an interstitial Cu atom", "not_calculated": "The learned potential put this defect's forms, and any routes that it found, over 1 eV above another's."}], "result": {"in the perfect crystal": {"carried_in_r²SCAN_by": "Zn in place of Cu, with one Cu vacancy", "activation_energy_eV": {"r²SCAN": 1.91, "PBEsol": 2.01, "RPBE": 1.64}}, "along [1-10]": {"carried_in_r²SCAN_by": "Zn in place of Cu, with one Cu vacancy", "activation_energy_eV": {"r²SCAN": 1.88, "PBEsol": 1.99, "RPBE": 1.61}}, "along [11-2]": {"carried_in_r²SCAN_by": "Zn in place of Cu, with one Cu vacancy", "activation_energy_eV": {"r²SCAN": 1.88, "PBEsol": 1.99, "RPBE": 1.61}}, "segregation_energy_eV_negative_if_bound": {"r²SCAN": 0.0, "PBEsol": -0.01, "RPBE": 0.0}, "easiest_top_over_the_lowest_state_in_the_perfect_crystal_eV": {"r²SCAN": 1.88, "PBEsol": 1.98, "RPBE": 1.61}, "easiest_direction_less_the_perfect_crystal_eV": {"r²SCAN": -0.03, "PBEsol": -0.02, "RPBE": -0.03}, "agreement": "In r²SCAN, PBEsol and RPBE the difference is within 0.05 eV of zero.", "with_the_segregation_energy_counted": {"about": "That difference plus the segregation energy is the change in the activation energy of the flux of Zn, while it's dilute and in equilibrium with the perfect crystal. A strongly bound one soon fills its sites, and then gains less.", "easiest_direction_less_the_perfect_crystal_eV": {"r²SCAN": -0.03, "PBEsol": -0.03, "RPBE": -0.03}, "agreement": "In r²SCAN, PBEsol and RPBE the difference is within 0.05 eV of zero."}, "log10_rates": {"about": "The common logarithm of (kT/h) exp(−E/kT), per second, with that activation energy as E. The prefactor is assumed, and entropies and correlation are left out, so it may be off by a few powers of ten.", "at_100_C": {"easiest direction": {"r²SCAN": -12.5, "PBEsol": -14.0, "RPBE": -8.9, "spread": 5.1}, "perfect crystal": {"r²SCAN": -12.9, "PBEsol": -14.3, "RPBE": -9.3, "spread": 5.0}}, "at_400_C": {"easiest direction": {"r²SCAN": -0.9, "PBEsol": -1.8, "RPBE": 1.1, "spread": 2.9}, "perfect crystal": {"r²SCAN": -1.2, "PBEsol": -1.9, "RPBE": 0.9, "spread": 2.8}}}}, "structures": {"of": "Zn in place of Cu, with one Cu vacancy, at the boundary, relaxed in r²SCAN", "cell_A": [[7.5851, -4.3793, 0.0], [7.5851, 4.3793, 0.0], [0.0, 0.0, 24.7719]], "boundary_at_z_A": 12.39, "symbols": "Cu Cu Cu Cu Cu Cu Cu Cu Cu Cu Cu Cu Cu Cu Cu Cu Cu Cu Cu Cu Cu Cu Cu Cu Cu Cu Cu Cu Cu Cu Cu Cu Cu Cu Cu Cu Cu Cu Cu Cu Cu Cu Cu Cu Cu Cu Cu Cu Cu Cu Cu Cu Cu Cu Cu Cu Cu Cu Cu Cu Cu Cu Cu Cu Cu Cu Cu Cu Cu Cu Cu Cu Cu Cu Cu Cu Cu Cu Cu Cu Cu Cu Cu Cu Cu Cu Cu Cu Cu Cu Cu Cu Cu Cu Cu Cu Cu Cu Cu Cu Cu Cu Cu Cu Cu Cu Cu Cu Cu Cu Cu Cu Cu Cu Cu Cu Cu Cu Cu Cu Cu Cu Cu Cu Cu Cu Cu Cu Cu Cu Cu Cu Cu Cu Cu Cu Cu Cu Cu Cu Cu Cu Zn", "lowest_form_A": [[1.26, 0.0, 0.0], [3.79, -0.0, 0.0], [5.06, 2.19, 0.0], [5.06, -2.19, 0.0], [6.32, -0.0, 0.0], [7.58, 2.19, 0.0], [7.58, -2.19, 0.0], [8.85, 0.0, 0.0], [10.11, 2.19, 0.0], [10.11, -2.19, 0.0], [11.38, -0.0, 0.0], [13.91, -0.0, 0.0], [1.26, 1.46, 2.07], [2.52, 0.73, 4.13], [1.26, 0.0, 6.2], [1.26, 1.46, 8.26], [2.54, 0.74, 10.33], [2.54, 0.74, 14.45], [1.26, 1.46, 16.52], [1.26, 0.0, 18.58], [2.52, 0.73, 20.64], [1.26, 1.46, 22.7], [3.79, 1.46, 2.07], [5.05, 0.73, 4.14], [3.79, 0.0, 6.2], [3.79, 1.46, 8.27], [5.03, 0.73, 10.35], [5.04, 0.73, 14.43], [3.79, 1.46, 16.51], [3.79, 0.0, 18.57], [5.05, 0.73, 20.64], [3.79, 1.46, 22.7], [5.06, 3.65, 2.07], [6.32, 2.92, 4.13], [5.05, 2.19, 6.2], [5.05, 3.66, 8.26], [6.3, 2.92, 10.32], [5.03, 2.18, 12.39], [6.3, 2.92, 14.45], [5.05, 3.66, 16.51], [5.05, 2.19, 18.57], [6.32, 2.92, 20.64], [5.05, 3.65, 22.7], [5.06, -0.73, 2.07], [6.32, -1.46, 4.13], [5.05, -2.19, 6.2], [5.05, -0.73, 8.27], [6.3, -1.45, 10.33], [5.03, -2.16, 12.39], [6.3, -1.45, 14.45], [5.05, -0.73, 16.5], [5.05, -2.18, 18.57], [6.32, -1.46, 20.64], [5.05, -0.73, 22.7], [6.32, 1.46, 2.07], [7.58, 0.73, 4.13], [6.32, 0.0, 6.2], [6.31, 1.46, 8.26], [7.57, 0.73, 10.32], [6.28, 0.0, 12.39], [7.57, 0.73, 14.45], [6.32, 1.46, 16.51], [6.32, 0.0, 18.57], [7.58, 0.73, 20.64], [6.32, 1.46, 22.7], [7.58, 3.65, 2.07], [8.85, 2.92, 4.13], [7.58, 2.19, 6.2], [7.58, 3.65, 8.26], [8.84, 2.92, 10.32], [7.56, 2.19, 12.39], [8.85, 2.92, 14.46], [7.58, 3.65, 16.52], [7.58, 2.19, 18.58], [8.85, 2.92, 20.64], [7.58, 3.65, 22.7], [7.58, -0.73, 2.07], [8.85, -1.46, 4.13], [7.58, -2.19, 6.19], [7.58, -0.73, 8.26], [8.85, -1.46, 10.32], [7.57, -2.18, 12.39], [8.85, -1.46, 14.45], [7.58, -0.73, 16.51], [7.58, -2.19, 18.58], [8.85, -1.46, 20.64], [7.58, -0.73, 22.7], [8.85, 1.46, 2.07], [10.11, 0.73, 4.13], [8.85, 0.0, 6.19], [8.84, 1.46, 8.26], [10.11, 0.74, 10.32], [8.83, 0.01, 12.39], [10.11, 0.74, 14.45], [8.84, 1.46, 16.52], [8.84, 0.0, 18.58], [10.11, 0.73, 20.64], [8.85, 1.46, 22.7], [10.11, 3.65, 2.07], [11.37, 2.92, 4.14], [10.11, 2.19, 6.2], [10.11, 3.65, 8.27], [11.37, 2.94, 10.35], [10.11, 2.19, 12.39], [11.37, 2.94, 14.42], [10.11, 3.65, 16.5], [10.11, 2.19, 18.57], [11.37, 2.92, 20.64], [10.11, 3.65, 22.7], [10.11, -0.73, 2.07], [11.38, -1.46, 4.13], [10.11, -2.19, 6.2], [10.11, -0.72, 8.26], [11.37, -1.46, 10.32], [10.11, -2.18, 12.39], [11.37, -1.46, 14.45], [10.11, -0.72, 16.52], [10.11, -2.19, 18.58], [11.37, -1.46, 20.64], [10.11, -0.73, 22.7], [11.38, 1.46, 2.07], [12.64, 0.73, 4.13], [11.37, 0.0, 6.2], [11.37, 1.47, 8.26], [12.63, 0.74, 10.32], [11.36, 0.01, 12.39], [12.63, 0.74, 14.45], [11.37, 1.47, 16.51], [11.37, 0.0, 18.58], [12.64, 0.73, 20.64], [11.38, 1.46, 22.7], [13.9, 1.46, 2.07], [15.17, 0.73, 4.13], [13.9, 0.0, 6.19], [13.9, 1.46, 8.26], [15.16, 0.73, 10.32], [13.88, 0.01, 12.39], [15.16, 0.73, 14.46], [13.9, 1.46, 16.52], [13.9, 0.0, 18.58], [15.17, 0.73, 20.64], [13.9, 1.46, 22.7], [1.32, 0.0, 12.39]], "top_of_the_easiest_route_A": [[1.26, 0.0, 0.0], [3.79, 0.0, 0.0], [5.06, 2.19, 0.0], [5.06, -2.19, 0.0], [6.32, 0.0, 0.0], [7.58, 2.19, 0.0], [7.58, -2.19, 0.0], [8.85, 0.0, 0.0], [10.11, 2.19, 0.0], [10.11, -2.19, 0.0], [11.38, 0.0, 0.0], [13.91, 0.0, 0.0], [1.26, 1.46, 2.07], [2.52, 0.74, 4.13], [1.25, 0.0, 6.2], [1.25, 1.46, 8.27], [2.55, 0.76, 10.36], [2.55, 0.76, 14.41], [1.25, 1.46, 16.51], [1.25, 0.0, 18.57], [2.52, 0.74, 20.64], [1.26, 1.46, 22.7], [3.79, 1.46, 2.07], [5.05, 0.74, 4.13], [3.78, 0.01, 6.2], [3.78, 1.47, 8.26], [5.09, 0.72, 10.24], [5.09, 0.72, 14.53], [3.78, 1.47, 16.51], [3.78, 0.01, 18.58], [5.05, 0.74, 20.64], [3.79, 1.46, 22.7], [5.05, 3.65, 2.07], [6.31, 2.92, 4.13], [5.05, 2.2, 6.2], [5.04, 3.66, 8.28], [6.28, 2.92, 10.34], [4.24, 1.18, 12.39], [6.28, 2.92, 14.43], [5.04, 3.65, 16.49], [5.04, 2.2, 18.58], [6.31, 2.92, 20.64], [5.05, 3.65, 22.7], [5.05, -0.73, 2.07], [6.32, -1.46, 4.13], [5.05, -2.19, 6.19], [5.04, -0.74, 8.23], [6.29, -1.46, 10.31], [4.99, -2.15, 12.39], [6.29, -1.46, 14.47], [5.04, -0.74, 16.54], [5.05, -2.19, 18.58], [6.31, -1.46, 20.65], [5.05, -0.73, 22.7], [6.32, 1.46, 2.07], [7.58, 0.73, 4.13], [6.31, 0.0, 6.18], [6.32, 1.47, 8.23], [7.57, 0.75, 10.31], [6.31, 0.0, 12.39], [7.56, 0.75, 14.47], [6.32, 1.47, 16.54], [6.31, 0.0, 18.59], [7.58, 0.73, 20.65], [6.32, 1.46, 22.7], [7.58, 3.65, 2.07], [8.85, 2.92, 4.13], [7.58, 2.19, 6.19], [7.57, 3.65, 8.26], [8.83, 2.93, 10.32], [7.5, 2.22, 12.39], [8.83, 2.93, 14.45], [7.57, 3.65, 16.51], [7.58, 2.19, 18.59], [8.84, 2.92, 20.64], [7.58, 3.65, 22.7], [7.58, -0.73, 2.07], [8.84, -1.46, 4.13], [7.58, -2.19, 6.19], [7.57, -0.72, 8.24], [8.8, -1.43, 10.3], [7.47, -2.17, 12.39], [8.8, -1.43, 14.48], [7.57, -0.72, 16.53], [7.58, -2.19, 18.58], [8.84, -1.46, 20.64], [7.58, -0.73, 22.7], [8.85, 1.46, 2.07], [10.11, 0.74, 4.13], [8.84, 0.0, 6.19], [8.84, 1.46, 8.25], [10.1, 0.74, 10.32], [8.78, 0.09, 12.39], [10.1, 0.74, 14.45], [8.84, 1.46, 16.52], [8.84, 0.0, 18.58], [10.11, 0.74, 20.64], [8.85, 1.46, 22.7], [10.11, 3.65, 2.07], [11.37, 2.92, 4.13], [10.11, 2.2, 6.2], [10.1, 3.66, 8.28], [11.36, 2.96, 10.34], [10.09, 2.21, 12.39], [11.36, 2.96, 14.43], [10.1, 3.66, 16.5], [10.11, 2.2, 18.57], [11.37, 2.92, 20.64], [10.11, 3.65, 22.7], [10.11, -0.73, 2.07], [11.37, -1.46, 4.14], [10.1, -2.18, 6.2], [10.11, -0.72, 8.27], [11.37, -1.48, 10.38], [9.87, -2.03, 12.39], [11.37, -1.48, 14.39], [10.1, -0.72, 16.5], [10.1, -2.18, 18.57], [11.37, -1.46, 20.64], [10.11, -0.73, 22.7], [11.37, 1.46, 2.07], [12.64, 0.73, 4.13], [11.37, 0.0, 6.2], [11.37, 1.47, 8.26], [12.62, 0.74, 10.33], [11.34, 0.0, 12.39], [12.62, 0.74, 14.44], [11.37, 1.47, 16.51], [11.37, 0.0, 18.57], [12.64, 0.73, 20.64], [11.37, 1.46, 22.7], [13.9, 1.46, 2.07], [15.16, 0.73, 4.13], [13.9, -0.0, 6.2], [13.89, 1.46, 8.25], [15.15, 0.73, 10.32], [13.83, -0.01, 12.39], [15.15, 0.73, 14.45], [13.89, 1.46, 16.52], [13.9, -0.0, 18.57], [15.16, 0.73, 20.64], [13.9, 1.46, 22.7], [1.28, 0.02, 12.39]]}, "run_times": ["search for forms and paths on the learned potential PET-MAD, 13 runs (107 to 144 atoms): 2 to 2,328 s each on 8 vCPUs (AMD EPYC, Intel Xeon).", "search for forms and paths on the learned potential PET-MAD, 2 runs (143 to 145 atoms): 384 to 6,025 s each on 16 vCPUs (Intel Xeon).", "force constants on the learned potential PET-MAD, from which DFT's optimiser starts, 12 runs (143 to 144 atoms): 68 to 208 s each on 8 vCPUs (AMD EPYC, Intel Xeon).", "r²SCAN relaxations of forms, paths and saddles in the DFT code, 14 runs (143 to 144 atoms): 10 to 155 s each on one H100.", "r²SCAN single point, with a search for lower electronic states, in the DFT code, 4 runs (108 to 144 atoms): 371 to 1,027 s each on 16 vCPUs (AMD EPYC, AMD EPYC 9755, Intel Xeon 6975P-C).", "PBEsol stresses of the perfect crystal, for its lattice, in the DFT code (1 atoms): 4 s on 16 vCPUs (AMD EPYC).", "PBEsol single point, with a search for lower electronic states, in the DFT code, 6 runs (143 to 144 atoms): 22 to 28 s each on one H100.", "RPBE stresses of the perfect crystal, for its lattice, in the DFT code (1 atoms): 5 s on 16 vCPUs (AMD EPYC).", "RPBE single point, with a search for lower electronic states, in the DFT code, 6 runs (143 to 144 atoms): 24 to 29 s each on one H100.", "r²SCAN single point, with a search for lower electronic states, in the DFT code, 6 runs (143 atoms): 43 to 67 s each on one H100.", "PBEsol single point, with a search for lower electronic states, in the DFT code (144 atoms): 567 s on 16 vCPUs (AMD EPYC).", "RPBE single point, with a search for lower electronic states, in the DFT code (144 atoms): 441 s on 16 vCPUs (AMD EPYC).", "r²SCAN relaxations of forms, paths and saddles in the DFT code, 11 runs (107 to 108 atoms): 127 to 453 s each on 8 vCPUs (AMD EPYC, Intel Xeon).", "r²SCAN single point, with a search for lower electronic states, in the DFT code, 6 runs (107 to 108 atoms): 29 to 34 s each on one H200.", "PBEsol single point, with a search for lower electronic states, in the DFT code, 5 runs (107 to 108 atoms): 311 to 593 s each on 8 vCPUs (AMD EPYC, Intel Xeon).", "RPBE single point, with a search for lower electronic states, in the DFT code, 5 runs (107 to 108 atoms): 339 to 633 s each on 8 vCPUs (AMD EPYC, Intel Xeon)."]}